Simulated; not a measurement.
{"formula": "Eu3Po(SO4)4", "space_group": "Pm", "property": "a calculation that gave no result", "of": {"calculation": "the analysis of the shells"}, "method": {"name": "the analysis of the shells, for the crystal as relaxed in r²SCAN", "program": "dft"}, "notes": ["The remaining notes are on the crystal's structure and ground state.", "Nearly all the compounds of Po from which the hull is built are copies of like elements' compounds, so a missing competing phase is likelier than usual.", "r²SCAN puts Eu's filled 4f levels too high, which narrows the gap of a compound of divalent Eu or closes it, and its volume can be 5% too small.", "Without a U, r²SCAN can turn an insulating oxide or halide with moments into a metal.", "r²SCAN can give a metal moments that are too large, or that the real one lacks, and can choose the wrong order."], "caution": "The crystal's structure or ground state is in some doubt; see the notes after the results.", "structure": {"cell": {"a": 8.311, "b": 5.163, "c": 8.233, "beta": 93.98}, "sites": [["Eu", "1a", 0, 0, 0], ["Eu", "1a", 0.069, 0, 0.5065], ["Eu", "1b", 0.4092, 0.5, 0.0989], ["Po", "1b", 0.5625, 0.5, 0.5828], ["S", "1a", 0.4134, 0, 0.8553], ["S", "1a", 0.6738, 0, 0.3038], ["S", "1b", 0.0158, 0.5, 0.2356], ["S", "1b", 0.0768, 0.5, 0.7461], ["O", "1a", 0.321, 0, 0.0066], ["O", "1a", 0.3036, 0, 0.7092], ["O", "1a", 0.7675, 0, 0.1588], ["O", "1a", 0.7783, 0, 0.454], ["O", "1b", 0.1866, 0.5, 0.8949], ["O", "1b", 0.1624, 0.5, 0.5967], ["O", "1b", 0.923, 0.5, 0.0765], ["O", "1b", 0.9162, 0.5, 0.3728], ["O", "2c", -0.0241, 0.262, 0.7477], ["O", "2c", 0.1253, 0.2658, 0.2417], ["O", "2c", 0.5676, 0.2342, 0.3005], ["O", "2c", 0.515, 0.2374, 0.8638]], "relaxed_in": "r²SCAN", "starting_structure": "a guess, made by putting other elements into another crystal's structure, with its cell estimated from like compounds, by learned potentials and a fit to DFT's volumes"}, "ground_state": {"method": "r²SCAN", "program": "dft", "energy_above_hull_meV_per_atom": 76, "magnetic_order": "antiferromagnetic"}, "notes_on_the_results": {"notes": ["The DFT code has no result, since this run didn't finish.", "The remaining notes are on the crystal's structure and ground state.", "The crystal's relaxation moved far from the starting structure.", "Another structure of this formula, one built by analogy with a form of Ba₃PbS₄O₁₆, in space group Pm too but with its atoms arranged differently, lies 10 meV per atom below the crystal.", "Relaxing the crystal in its magnetic order failed or led to another order, so its structure is not its own minimum.", "The ground state's Fermi level lies less than 0.1 eV below a gap of about 0.7 eV, with 2 holes between them for every 48 atoms."]}, "run_times": {"this_calculation": ["r²SCAN single point with density of states, with its SCF unconverged (48 atoms, 100 k-points, 448-point k-mesh for the density of states, spin-polarised): 10 min on 16 vCPUs (AMD EPYC).", "r²SCAN single point with density of states, with its SCF unconverged, 2 runs (48 atoms, 294 k-points, 448-point k-mesh for the density of states, spin-polarised): 25 to 49 min each on 32 vCPUs (AMD EPYC).", "r²SCAN single point with density of states (48 atoms, 100 k-points, 448-point k-mesh for the density of states, spin-polarised): 62 min on 32 vCPUs (AMD EPYC).", "r²SCAN single point with density of states, out of memory (48 atoms, 294 k-points, 448-point k-mesh for the density of states, spin-polarised): 3 s on 32 vCPUs (AMD EPYC).", "Together these used 75 vCPU-hours."]}}